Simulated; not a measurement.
{"reaction": "Si(CH3)3(OCH3) + cyclo[OSiH2OSiH2OSiH2OSiH2] → Si(CH3)3(OSiH2OSiH2OSiH2OSiH2OCH3)", "site": "cyclo[OSiH2OSiH2OSiH2OSiH2] stands for a siloxane ring of four Si. The surface is silica.", "what": "Exchange, which opens the ring. It breaks Si–O and Si–O, and makes Si–O and Si–O.", "about": "In area-selective deposition, unwanted growth often starts at a few sites or flaws of the surface that should stay bare. This is one first reaction at such a site, of a precursor, a fragment of one, an inhibitor, a co-reactant or a by-product. The second reactant is a small molecule that stands for one site of a surface, and its other groups only cap the bonds that would go on into the solid. It's free in the gas, so it lacks the solid's stiffness, crowding and neighbouring sites, and a cap that bends round and binds can set a value or a trend. Each molecule is taken as a monomer, though some dimerise, as many of Al's do. The entropies and rates are those of two free molecules, so they don't give a chance of sticking to a surface. The reaction was listed by rule, so the same pair may react faster in another way, and its molecules may never have been made. A complex may be held by a cap, and needn't be the lowest. Formulas show which atoms were joined at the start, and no multiple bonds.", "method": {"program": "PySCF 2.15.1, in Gaussian basis sets with density fitting. Elements beyond Kr have scalar-relativistic core potentials, and lighter ones no relativity.", "search": "The learned potential OrbMol-v2 searched each molecule's shapes, conformers and spins. It sought the path from random guesses with the bonds half made, and by drawing the free molecules together, and followed each saddle down on both sides. Isomers of one complex are taken to interconvert freely.", "structures": "The lowest few forms of each molecule and the lowest path's saddles were relaxed in ωB97X-D3(BJ), in def2-TZVP with def2-SVP on C and H. So were that path's intermediates, and the reactants' complex and the deepest one where the potential binds them by over 34 kJ/mol, in one whole spin. That functional also gave the harmonic vibrations (by finite differences), the dipoles, the Mayer bond orders and the Hirshfeld charges, whose free atoms are spherical, spin-restricted Hartree–Fock ones.", "energies": "Single points on those structures in def2-TZVPD, with no counterpoise correction. ωB97M-V is the main method, and each molecule has the spin that is lowest in it. Open shells are unrestricted, and so is a singlet saddle, pair's complex or molecule with a partly filled d shell, where ωB97X-D3(BJ) finds that lower. Those states were tested for stability only in that functional, from which the others start. The d⁰ molecules of Cr, Ru and Os were tested too, unless a doubt says otherwise, but are taken as open shells only where all four functionals prefer that by 8 kJ/mol or more, since exact exchange favours it. Other singlet molecules are restricted and untested. r²SCAN has no exact exchange, and usually puts barriers too low. Spin–orbit coupling is left out, but for the levels of free O, OH and halogen atoms, which are from separate first-order PBE0 runs in our DFT code.", "thermal_terms": "Ideal gases at 1 bar, of rigid rotors with unscaled harmonic vibrations, each in one conformer. The entropy of modes under about 100 cm⁻¹ is damped by Grimme's formula. All the methods share these terms.", "rates": "Transition-state theory from the free reactants over each saddle, with Eckart's tunnelling. That is in series with their meeting, as hard spheres 5 Å across, and with the products' parting, by detailed balance with such a meeting (or for a single product, with its falling apart at kT/h). They're forward rates, in the limit of high pressure, with any complex in a steady state. An error of 10 kJ/mol changes one eightfold at 300 °C. The shared entropies' error can be tenfold too, and isn't in the spread."}, "known_errors": ["Against measurements on small molecules, ωB97M-V missed three of our five marks. Its reaction enthalpies are off by 7 kJ/mol on average (8%) in 27 cases with no transition metal, which passed, and by 20 (24%) in 14 with one, which missed. Its 16 rates of abstraction are off threefold on average, which passed. Its 12 other rates are off twentyfold, and their changes between like cases by 106%, which missed. The worst are its only two of transition metals: Ti(NMe2)4 with NH3 is ten million times too slow, for no known reason, and Fe(CO)4 with H2, which changes spin, 20,000 times too fast. Its 20 activation energies are off by 7 kJ/mol (42%), which missed. In that order CCSD(T), which lacks that Ti case, is off by 6%, 16%, elevenfold, eightfold and 21%. Four more cases have no calculated rate. Nearly all the rates are of silanes and germanes, and none is of Mo, W, Ru, Rh or Ir, nor of an exchange between centres, a silylation, an addition to an oxo or a transfer of O.", "In 47 random cases with a rate, most of them small, a separate search from other random starts gave one over ten times higher in 1 (2%), by 300,000 times, and over ten times lower in 2.", "DFT refines only the potential's lowest saddle for a stage, unless that fails. ", "No site's model was checked against a measurement on a surface. So a small difference between two sites may be chance."], "molecules": {"Si(CH3)3(OCH3)": {"spin": "singlet", "reacting_bonds": ["Si–O 1.66 Å, order 1.12"], "charges_e": ["Si +0.43"], "dipole_D": 1.14, "symmetry_number": 1}, "cyclo[OSiH2OSiH2OSiH2OSiH2]": {"spin": "singlet", "reacting_bonds": ["Si–O 1.63 Å, order 1.12"], "charges_e": ["Si +0.50"], "dipole_D": 0.0, "symmetry_number": 4}, "Si(CH3)3(OSiH2OSiH2OSiH2OSiH2OCH3)": {"spin": "singlet", "reacting_bonds": ["Si–O 1.66 Å, order 1.01", "Si–O 1.65 Å, order 1.07"], "charges_e": ["Si +0.45", "Si +0.47"], "dipole_D": 1.43, "symmetry_number": 1}}, "the_parted_bond_in_the_product": "Si–O 4.52 Å, order 0.00", "reaction_enthalpy_at_298_K_kJ_mol": {"ωB97M-V": -30.4, "PW6B95-D3(BJ)": -32.1, "PBE0-D3(BJ)": -29.2, "r²SCAN-D4": -27.7, "range": "4.4 kJ/mol, 15% of their mean size", "signs": "agree"}, "of_which_zero_point_kJ_mol": 5.1, "reaction_entropy_at_298_K_J_mol_K": -176.4, "ωB97M-V_reaction_free_energy_at_1_bar_kJ_mol": {"100 °C": 36.1, "200 °C": 54.5, "300 °C": 72.9, "400 °C": 91.1}, "paths": [{"whole_spin": "singlet", "tries": 128, "path": "The lowest found. A lower one may exist.", "stages": [{"saddle_between": "the reactants' complex and the product, by descents on the potential, whose saddle is like this one", "imaginary_mode_cm-1": "110i", "enthalpy_over_the_free_reactants_at_298_K_kJ_mol": {"ωB97M-V": 94.8, "PW6B95-D3(BJ)": 90.5, "PBE0-D3(BJ)": 96.0, "r²SCAN-D4": 100.4, "range": "9.9 kJ/mol, 10% of their mean size", "signs": "agree"}, "of_which_zero_point_kJ_mol": 11.8, "entropy_at_298_K_J_mol_K": -229.5, "parting": ["Si–O 1.96 Å, order 0.50", "Si–O 1.90 Å, order 0.60"], "forming": ["Si–O 1.88 Å, order 0.60", "Si–O 1.76 Å, order 0.77"], "charge_on_the_first_reactants_atoms_e": 0.14, "structure_Å": "C 0.00 0.00 0.00; H 0.96 0.31 -0.43; H -0.35 0.75 0.72; H 0.12 -0.97 0.50; O -0.96 -0.15 -1.05; Si -1.43 1.18 -2.41; C -0.10 0.99 -3.71; H -0.49 0.55 -4.64; H 0.71 0.33 -3.35; H 0.34 1.97 -3.95; C -0.78 2.54 -1.24; H -0.84 3.49 -1.79; H 0.26 2.42 -0.91; H -1.41 2.65 -0.34; C -2.95 2.14 -2.99; H -2.69 3.19 -3.15; H -3.72 2.12 -2.19; H -3.42 1.76 -3.91; O -3.29 -2.06 -1.11; Si -4.44 -1.43 -0.16; H -5.42 -2.49 0.16; H -3.85 -0.84 1.07; O -5.21 -0.21 -0.94; Si -5.93 -0.04 -2.40; H -6.29 1.38 -2.57; H -7.12 -0.92 -2.47; O -4.91 -0.49 -3.59; Si -3.37 -0.89 -3.94; H -2.99 -0.20 -5.19; H -3.26 -2.35 -4.09; O -2.32 -0.44 -2.75; Si -1.70 -1.69 -1.46; H -1.09 -2.35 -0.26; H -1.11 -2.49 -2.56"}]}], "rates": {"°C": [100, 200, 300, 400], "log10_rate_constant_cm3_per_molecule_and_s": {"ωB97M-V": [-31.6, -28.6, -26.6, -25.1], "PW6B95-D3(BJ)": [-31.0, -28.1, -26.2, -24.8], "PBE0-D3(BJ)": [-31.8, -28.7, -26.7, -25.2], "r²SCAN-D4": [-32.4, -29.2, -27.1, -25.5], "range": [1.4, 1.1, 0.9, 0.7]}, "ωB97M-V_log10_chance_per_collision": [-22.1, -19.1, -17.1, -15.7], "ωB97M-V_limited_at_300_°C_by": "a saddle", "ωB97M-V_tunnelling_factor_at_the_highest_saddle": [1.0, 1.0, 1.0, 1.0]}, "run_times": ["search over shapes, conformers and spins, with the learned potential OrbMol-v2, 2 runs (16 to 18 atoms): 26 to 51 s each on 4 vCPUs (AMD EPYC, Intel Xeon).", "ωB97X-D3(BJ) relaxations and vibrations, and single points in four functionals, in PySCF (18 atoms): 464 s on 8 vCPUs (AMD EPYC).", "ωB97X-D3(BJ) relaxations and vibrations, and single points in four functionals, in PySCF (16 atoms): 630 s on 16 vCPUs (AMD EPYC).", "search over shapes, conformers and spins, with the learned potential OrbMol-v2 (34 atoms): 309 s on 16 vCPUs (AMD EPYC).", "ωB97X-D3(BJ) relaxations and vibrations, and single points in four functionals, in PySCF (34 atoms): 5,108 s on 32 vCPUs (AMD EPYC).", "search for a reaction's path, with the learned potential OrbMol-v2, 2 runs (34 atoms): 2,276 to 2,825 s each on 16 vCPUs (AMD EPYC).", "ωB97X-D3(BJ) saddle search and vibrations, and single points in four functionals, in PySCF (34 atoms): 3,068 s on 32 vCPUs (AMD EPYC)."]}